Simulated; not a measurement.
{"series": "Ir clusters on 4H-SiC(0001), with one H on each top Si atom", "what_changes": "the number of atoms", "about": "These values are gathered from the members' own records, and the series may have further members that aren't given here. A pair of members is compared in the methods that have both. The methods disagree on it if two put it in opposite orders, each by more than any stated margin, and it's otherwise too close to tell if one is within that margin. Signs are counted likewise. A percentage is null where the mean size is within the margin. Agreement between methods doesn't show that they're right.", "quantities": [{"quantity": "energy per atom over the bulk metal, in eV", "methods_and_checks": ["Slab DFT in our DFT code, on the lowest flat and heaped clusters that a search with learned potentials and DFT found. Each semilocal method relaxed those, and any hybrid's or VASP's values are single points. A positive binding is a gain. One that breaks or much stretches a bond of the slab counts as reacted, and is used only where no other was found, or where most clusters react. A cluster is heaped if an atom sits on top of others, or stands over 1.2 Å above one and clearly further from the slab, so an upright one counts. Any other is called flat, and can be tilted, puckered or even three-dimensional. Either may be a saddle. This method missed our own marks against measurements. In r²SCAN+rVV10, dimers' binding on metals had a median error of 47% (0.09 eV; always guessing the measured median gives 34%), too strong in 6 of 14, with the right sign in 10 of 11 changes over 0.1 eV. Lone atoms' binding, nearly all on metals, had a median error of 26% (0.53 eV; always guessing the measured median gives 15%), too strong in 21 of 26, with the right sign in 48 of 62 changes over 0.1 eV. Whether the flat cluster of six is the lower gave the observed wetting in 50 of 59 pairs, and wrongly said 'wets' in 9 and 'does not wet' in 0, while guessing that metals alone are wetted gets 50. No nitride, silica or passivated face was among these. The search can miss a form's lowest cluster, and the slab, its mesh or a sheet's cell can be too small. A search of twice the effort from another seed, on 25 random pairs whose surface mostly stays intact, ended over 0.1 eV lower for 8 of 129 structures and as much higher for 1 (by at most 1.2 eV, or 11% of that one's binding against free atoms). It found 6 forms that the first hadn't, and missed 3. With a denser mesh (and a metal one layer thicker) or a wider sheet, the binding per atom of 12 clusters of four against free atoms moved by at most 0.09 eV (2%). Heaped less flat moved by at most 0.11 eV (10% of its mean size), but for one case whose new search missed the lowest heap, by 2.0 eV."], "members": [{"member": "2 atoms", "note": "The surface reacts, and a lower structure may well have been missed.", "r²SCAN+rVV10": 2.29, "PBEsol": 1.98, "rev-vdW-DF2": 2.2}, {"member": "3 atoms", "note": "The surface reacts, and a lower structure may well have been missed.", "r²SCAN+rVV10": 2.0, "PBEsol": 1.71, "rev-vdW-DF2": 1.98}], "agreement": {"margin": 0.04, "all methods": {"on_each_member's_sign": {"agree": 2, "disagree": 0}, "on_each_pair's_order": {"agree": 1, "disagree": 0}}, "PBEsol against r²SCAN+rVV10": {"on_each_member's_sign": {"agree": 2, "disagree": 0}, "on_each_pair's_order": {"agree": 1, "disagree": 0}, "mean_difference": -0.3, "mean_absolute_difference_as_percent_of_the_mean_size": 14.0, "mean_absolute_difference_in_changes_between_members_as_percent_of_their_mean_size": 6.9}, "rev-vdW-DF2 against r²SCAN+rVV10": {"on_each_member's_sign": {"agree": 2, "disagree": 0}, "on_each_pair's_order": {"agree": 1, "disagree": 0}, "mean_difference": -0.055, "mean_absolute_difference_as_percent_of_the_mean_size": 2.6, "mean_absolute_difference_in_changes_between_members_as_percent_of_their_mean_size": 24.1}}}]}